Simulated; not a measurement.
{"material": "amorphous Si₆₆Al₂₂Y₁₂ oxynitride with 11% N", "family": "silicate, aluminate and oxynitride glasses", "design": {"Al": 22, "Mg": 0, "Sr": 0, "La": 0, "Y": 12, "Sc": 0, "Ta": 0, "Ti": 0, "nitrogen": 11}, "nominal_atomic_percent": {"Si": 24.14, "Al": 8.04, "Y": 4.39, "O": 56.45, "N": 6.98}, "method": "One small cell of this glass, which a learned potential quenched from the melt. r²SCAN in the DFT code relaxed the atoms without spin, in a cell whose volume the potential had set, and HSE06 was run on the result. A gap lies between a cell's highest filled and lowest empty levels at Γ, so tail and defect states count. The formation energy is from the elements' crystals and O₂ and N₂ molecules, with no correction. The quench is many orders of magnitude faster than any real melt's, and the glass has no hydrogen or pores, so a deposited film may be denser or lighter. This composition may crystallise, unmix or lose nitrogen when it is really melted.", "check_against_measurements": "None of these values has been checked against measurements.", "atoms_in_the_cell": {"Al": 7, "N": 6, "O": 46, "Si": 20, "Y": 3}, "shows_crystalline_order": false, "formation_energy_ev_per_atom": -2.779, "r2scan_gap_ev": 4.038, "hse06_gap_ev": 5.041, "relaxation": {"converged": true, "steps": 7, "energy_change_ev": -0.088, "largest_force_left_ev_per_angstrom": 0.036}, "structure_from_the_learned_potential": {"cubic_cell_side_angstrom": 10.347, "positions_angstrom": {"Al": [[8.628, 4.948, 9.217], [2.538, 2.728, 3.055], [0.138, 8.26, 0.71], [3.077, 4.646, 8.727], [9.556, 2.025, 5.555], [3.289, 9.035, 0.205], [7.848, 7.727, 10.024]], "N": [[7.439, 6.268, 8.994], [9.628, 4.77, 0.558], [2.845, 0.601, 7.164], [8.012, 2.111, 6.648], [6.492, 3.066, 4.405], [9.183, 3.817, 5.089]], "O": [[8.771, 7.193, 1.219], [0.775, 1.594, 6.407], [7.709, 10.02, 2.548], [5.568, 8.255, 3.038], [1.342, 3.668, 4.01], [6.894, 4.655, 6.752], [9.484, 8.251, 5.002], [4.489, 10.313, 0.003], [6.994, 9.269, 4.964], [1.079, 6.896, 0.321], [0.431, 8.973, 2.368], [8.009, 2.345, 2.19], [3.005, 6.008, 7.493], [7.701, 4.943, 2.541], [3.111, 3.814, 1.853], [3.386, 6.718, 3.984], [10.077, 5.729, 3.117], [3.769, 8.593, 6.563], [10.119, 5.63, 8.555], [3.802, 2.655, 4.314], [5.505, 0.617, 3.44], [5.316, 6.709, 7.448], [9.931, 0.854, 1.517], [6.806, 9.079, 10.05], [8.346, 9.294, 7.235], [1.693, 4.446, 9.773], [6.663, 1.285, 9.169], [4.735, 5.982, 1.833], [3.303, 8.244, 1.772], [5.069, 0.898, 5.864], [9.188, 0.837, 8.817], [4.345, 4.534, 9.921], [1.543, 9.717, 0.382], [5.69, 3.549, 1.728], [9.416, 1.047, 4.119], [1.598, 9.634, 5.041], [0.573, 9.519, 7.574], [9.427, 8.681, 9.632], [7.558, 7.039, 6.266], [1.399, 1.956, 9.013], [8.445, 3.2, 9.098], [3.505, 7.985, 9.165], [5.415, 9.846, 7.948], [0.977, 5.751, 5.312], [2.816, 3.463, 7.323], [1.96, 1.187, 2.445]], "Si": [[4.429, 4.487, 1.202], [0.567, 5.558, 9.974], [8.141, 8.463, 5.808], [6.827, 6.189, 7.415], [5.837, 10.216, 9.472], [8.709, 0.95, 2.691], [6.945, 3.493, 2.745], [2.075, 2.035, 7.595], [7.581, 3.543, 5.75], [1.44, 10.303, 6.44], [7.927, 1.846, 8.308], [3.89, 7.408, 7.729], [4.244, 7.301, 2.683], [8.994, 5.659, 1.865], [6.409, 9.584, 3.48], [5.211, 1.82, 4.526], [0.094, 4.704, 4.408], [1.049, 0.053, 1.808], [4.312, 10.163, 6.838], [9.486, 9.652, 8.297]], "Y": [[2.962, 4.944, 5.381], [1.009, 7.782, 4.206], [10.268, 2.551, 10.316]]}}, "structure_relaxed_by_dft": {"cubic_cell_side_angstrom": 10.347, "positions_angstrom": {"Al": [[8.63, 4.941, 9.215], [2.55, 2.71, 3.066], [0.141, 8.249, 0.684], [3.088, 4.657, 8.726], [9.563, 2.038, 5.558], [3.292, 9.062, 0.201], [7.833, 7.718, 10.032]], "N": [[7.446, 6.265, 9.0], [9.639, 4.762, 0.551], [2.856, 0.602, 7.194], [8.025, 2.117, 6.65], [6.489, 3.073, 4.42], [9.183, 3.828, 5.097]], "O": [[8.783, 7.179, 1.214], [0.791, 1.59, 6.399], [7.699, 10.012, 2.578], [5.566, 8.245, 3.024], [1.347, 3.666, 4.02], [6.896, 4.638, 6.789], [9.462, 8.272, 4.978], [4.494, 10.338, 0.028], [6.962, 9.248, 4.983], [1.089, 6.893, 0.281], [0.415, 8.97, 2.349], [7.98, 2.339, 2.214], [3.033, 6.028, 7.489], [7.701, 4.939, 2.544], [3.104, 3.817, 1.869], [3.377, 6.724, 3.971], [10.086, 5.73, 3.116], [3.772, 8.615, 6.553], [10.12, 5.593, 8.537], [3.81, 2.628, 4.318], [5.49, 0.6, 3.475], [5.349, 6.769, 7.444], [9.912, 0.866, 1.521], [6.803, 9.082, 10.073], [8.332, 9.25, 7.232], [1.707, 4.439, 9.777], [6.643, 1.294, 9.162], [4.716, 5.985, 1.819], [3.297, 8.257, 1.766], [5.095, 0.936, 5.921], [9.176, 0.816, 8.786], [4.354, 4.541, 9.922], [1.535, 9.74, 0.37], [5.672, 3.546, 1.75], [9.407, 1.063, 4.125], [1.626, 9.645, 5.033], [0.563, 9.513, 7.541], [9.431, 8.664, 9.613], [7.597, 6.984, 6.233], [1.38, 1.971, 8.985], [8.455, 3.184, 9.101], [3.516, 8.0, 9.169], [5.407, 9.807, 7.979], [0.977, 5.764, 5.299], [2.825, 3.473, 7.318], [1.954, 1.171, 2.445]], "Si": [[4.419, 4.485, 1.199], [0.571, 5.549, 9.942], [8.125, 8.442, 5.799], [6.843, 6.193, 7.422], [5.832, 10.225, 9.489], [8.685, 0.949, 2.706], [6.932, 3.499, 2.751], [2.076, 2.051, 7.579], [7.581, 3.545, 5.761], [1.465, 10.301, 6.438], [7.918, 1.835, 8.309], [3.914, 7.441, 7.73], [4.233, 7.3, 2.665], [9.004, 5.64, 1.862], [6.391, 9.565, 3.496], [5.218, 1.809, 4.551], [0.096, 4.701, 4.404], [1.032, 0.053, 1.801], [4.33, 10.172, 6.859], [9.483, 9.631, 8.278]], "Y": [[2.973, 4.992, 5.361], [0.985, 7.795, 4.199], [10.271, 2.555, 10.306]]}}, "run_times": ["a learned potential's quench at 7 K/ps in LAMMPS, 4 melts to a run, 4 runs (399 to 402 atoms): 3,777 to 5,844 s each on 4 vCPUs (AMD EPYC).", "a learned potential's quench of 6 small cells in LAMMPS (82 atoms): 241 s on 4 vCPUs (AMD EPYC).", "r²SCAN relaxation, 6 runs (77 to 82 atoms): 23 to 87 s each on 16 vCPUs (AMD EPYC, Intel Xeon).", "r²SCAN single point, 6 runs (77 to 82 atoms): 6 to 14 s each on 16 vCPUs (AMD EPYC, Intel Xeon).", "HSE06 single point, 6 runs (77 to 82 atoms): 13 to 30 s each on 16 vCPUs (AMD EPYC, Intel Xeon)."]}